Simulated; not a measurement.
{"property": "how strain changes a point defect's energies", "host": "θ-Al2O3", "formula": "Al2O3", "defect": "Ga on a site of Al", "symbol": "Ga_Al", "method": "Plane-wave PAW DFT, in a supercell of 190 sites with one k-point away from Γ, Gaussian smearing of 0.01 eV and no symmetry, at 0 K and without vibrations, dispersion or spin–orbit coupling. Each charge starts from its own lowest site, structure and spin, which a search of many sites, rebonded shapes and random moves had found in r²SCAN and HSE06, without strain and with an older build. HSE06 relaxed the atoms to 0.005 eV/Å without strain, and to 0.01 at each strain of the series. DD-r²SCAN and r²SCAN each moved the atoms again, without strain. Each method has its own lattice and elastic constants, and its cutoff's middle is 510 eV in HSE06, 570 eV in DD-r²SCAN and 570 eV in r²SCAN. DD-r²SCAN is a dielectric-dependent global hybrid on r²SCAN, whose 33.2% of exact exchange is the inverse of r²SCAN's optical permittivity. Each relaxed cell was searched for lower electronic states. A strained one starts from the unstrained structure and magnetic order, so another form may come lower under strain. Dipoles come from the stress less the perfect supercell's, averaged over the defect's own symmetry.", "known_error": "Against measurements, and as a share of their mean size, HSE06 missed the volumes of 12 dopants in Si, Ge, GaAs and diamond by 20% on average, the pressure shifts of 16 levels in Si, Ge, GaAs and InP by 19%, and the traceless dipoles of 6 defects in Si and diamond by 26%, with every clear sign right. Most of those levels' shifts are largely the band's own. No other host was checked, and so no oxide or nitride.", "definitions": "Strain and stress are positive in tension. The conventional cell's a lies along x and its b in the plane of x and y, and tensors are listed as xx, yy, zz, yz, xz and xy. The elastic dipole is minus the formation energy's slope in the strain, with the atoms' chemical potentials fixed. The relaxation volume is that energy's slope in the pressure, where 1 Å³ is 6.24 meV/GPa. It's the crystal's change of volume at a fixed number of sites. An atom's listed neighbours are only its nearest, and may leave out bonds that are over about a tenth longer. Under biaxial strain the crystal is a film on the named plane with a free face, and under uniaxial stress a bar along the named direction with free sides, both by linear elasticity. The values hold only for the printed form and its copies under the host's symmetry. Any form on an unlike site or along an unlike bond wasn't strained, though it can lie close in energy and have slopes of the other sign.", "notes": [], "host_crystal": {"space_group": "C2/m", "a_b_c_Å": {"HSE06": [11.802, 2.908, 5.615], "DD-r²SCAN": [11.706, 2.886, 5.578], "r²SCAN": [11.809, 2.91, 5.621]}, "β_in_HSE06_degrees": 104.1, "volume_per_atom_Å3": {"HSE06": 9.35, "DD-r²SCAN": 9.14, "r²SCAN": 9.37}, "bulk_modulus_GPa": {"HSE06": 203, "DD-r²SCAN": 219, "r²SCAN": 203}, "elastic_constants_in_HSE06_GPa": {"C11": 295, "C12": 123, "C13": 148, "C15": -30, "C22": 427, "C23": 72, "C25": 16, "C33": 443, "C35": 16, "C44": 81, "C46": 23, "C55": 112, "C66": 132}, "band_gap_eV": {"HSE06": 6.6, "DD-r²SCAN": 8.9, "r²SCAN": 5.57}, "gap_under_pressure_meV_per_GPa": {"HSE06": 45.4, "DD-r²SCAN": 45.2, "r²SCAN": 44.9}}, "states": [{"charge": 0, "net_spin_μB": 0, "structure_in_HSE06": {"point_group_within_0.1_Å": "m", "in_words": "One Ga has 4 O at 1.81 to 1.86 Å, and lies on a site of Al, which in the perfect crystal has 4 neighbours at a mean 1.76 Å.", "nearest_atoms_Å": ["Ga 0.00 0.00 0.00", "O -0.43 0.00 -1.76", "O 0.97 1.51 0.30", "O 0.97 -1.51 0.30", "O -1.33 0.00 1.29"]}, "Bader_charges_and_volumes_in_HSE06": "Ga +1.98 e and 8.0 Å³; the perfect host's Al +2.58 e and 3.3 Å³; the perfect host's O -1.72 e and 13.4 Å³", "elastic_dipole_eV": {"HSE06": [3.0, 3.0, 3.4, 0.0, -0.1, 0.0], "DD-r²SCAN": [2.9, 3.0, 3.5, 0.0, -0.1, 0.0], "r²SCAN": [2.8, 2.9, 3.3, 0.0, -0.1, 0.0]}, "relaxation_volume_Å3": {"HSE06": 2.4, "DD-r²SCAN": 2.3, "r²SCAN": 2.3}, "slopes_of_the_formation_energy": {"meV_per_%_of_biaxial_strain": {"(0 0 1)": {"HSE06": -42, "DD-r²SCAN": -42, "r²SCAN": -40}}, "meV_per_%_of_strain_under_uniaxial_stress": {"[1 0 0]": {"HSE06": -11, "DD-r²SCAN": -11, "r²SCAN": -11}}}}], "agreement_of_the_methods": "Each of the defect's volumes and slopes has 3 methods. Of the 3 that aren't close to zero, they agree on every sign, and their range is a median 6% of the largest size.", "series_in_HSE06": {"hydrostatic_pressure": {"volume_change_%": [-1.5, 0.0, 1.5], "pressure_GPa": [3.14, 0.0, -2.96], "band_gap_eV": [6.74, 6.601, 6.464], "charge_0": {"change_in_formation_energy_meV": [47, 0, -46], "mean_distance_from_Ga_to_its_4_nearest_O_Å": [1.822, 1.829, 1.836]}}, "biaxial_strain_on_(0 0 1)": {"strain_%": [-2.0, -1.0, 0.0, 1.0, 2.0], "stress_GPa": [-8.42, -4.26, 0.0, 4.25, 8.42], "volume_change_per_unit_strain": 1.5, "band_gap_eV": [6.832, 6.719, 6.601, 6.475, 6.341], "charge_0": {"change_in_formation_energy_meV": [81, 42, 0, -43, -86], "mean_distance_from_Ga_to_its_4_nearest_O_Å": [1.818, 1.823, 1.829, 1.835, 1.841]}}, "uniaxial_stress_along_[1 0 0]": {"strain_%": [-1.0, 0.0, 1.0], "stress_GPa": [-2.06, 0.0, 2.1], "volume_change_per_unit_strain": 0.44, "band_gap_eV": [6.627, 6.601, 6.574], "charge_0": {"change_in_formation_energy_meV": [11, 0, -11], "mean_distance_from_Ga_to_its_4_nearest_O_Å": [1.828, 1.829, 1.83]}}}, "run_times": ["HSE06 relaxation and search for lower states of the perfect supercell, in the DFT code (190 atoms): 25 s on one H200.", "HSE06 relaxation and search for lower states, in the DFT code (190 atoms): 23 s on one H200.", "HSE06 relaxations and searches for lower states under strain of the perfect supercell, in the DFT code, 3 runs (190 atoms): 43 to 73 s each on one H200.", "HSE06 relaxations and searches for lower states under strain, in the DFT code (190 atoms): 147 s on one H200.", "DD-r²SCAN relaxation and search for lower states of the perfect supercell, in the DFT code (190 atoms): 34 s on one H200.", "DD-r²SCAN relaxation and search for lower states, in the DFT code (190 atoms): 32 s on one H200.", "r²SCAN relaxation and search for lower states of the perfect supercell, in the DFT code (190 atoms): 121 s on 8 vCPUs (AMD EPYC).", "r²SCAN relaxation and search for lower states, in the DFT code (190 atoms): 300 s on 8 vCPUs (Intel Xeon)."]}